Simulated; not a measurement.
{"formula": "La6FeSn2S14", "space_group": "P3", "property": "effective masses", "method": {"name": "r²SCAN without spin–orbit coupling or phonons, as the bare bands' conductivity masses, averaged over each edge's carriers at 300 K", "program": "The DFT code and BoltzTraP2 26.3.1"}, "notes": ["A carrier's mass is the harmonic mean over directions.", "The distance to the next band is the least at one k-point, among the states within 0.1 eV of the edge.", "The masses are averaged over magnetic domains.", "A density-of-states mass is that of one band with both spins which would hold as many carriers.", "The moments are held in their order, which a real crystal may have lost at 300 K. Another order, even of nearly the same energy, can halve or double a heavy mass.", "Values are capped at 50 mₑ. A heavier mass is only rough, and the interpolation's noise can make it far too light.", "The remaining notes are on the crystal's structure and ground state.", "r²SCAN can choose the wrong magnetic order, or give one to a crystal that really has none."], "caution": "Some of these results are doubtful; see the notes after them.", "structure": {"cell": {"a": 10.328, "c": 6.065}, "sites": [["La", "3d", 0.1347, 0.3548, 0], ["La", "3d", 0.3567, 0.2232, 0.5001], ["Fe", "1a", 0, 0, 0.2815], ["Sn", "1b", "1/3", "2/3", 0.4216], ["Sn", "1c", "2/3", "1/3", 0.927], ["S", "1b", "1/3", "2/3", 0.8097], ["S", "1c", "2/3", "1/3", 0.3145], ["S", "3d", 0.0914, 0.2419, 0.5124], ["S", "3d", 0.0912, 0.5741, 0.2573], ["S", "3d", 0.2408, 0.1472, 0.0477], ["S", "3d", 0.5145, 0.0913, 0.7628]], "relaxed_in": "r²SCAN", "starting_structure": "a guess, made by putting other elements into a known structure and scaling its cell"}, "values": {"electron_mass_mₑ": 10, "electron_masses_by_direction_mₑ": {"in the ab plane": 36, "along c": 4.2}, "electron_density_of_states_mass_mₑ": 4.9, "effective_density_of_conduction_states_at_300_K_per_cm3": 2.7e+20, "conduction_bottom_at": "L", "distance_to_the_next_conduction_band_of_its_spin_eV": 0.3, "distance_to_the_conduction_bottom_of_the_other_spin_eV": 0.58, "hole_mass_mₑ": 7.0, "hole_masses_by_direction_mₑ": {"in the ab plane": "over 50", "along c": 2.5}, "hole_density_of_states_mass_mₑ": 4.2, "effective_density_of_valence_states_at_300_K_per_cm3": 2.2e+20, "valence_top_at": "M", "distance_to_the_next_valence_band_of_its_spin_eV": 0.99, "distance_to_the_valence_top_of_the_other_spin_eV": 0.71}, "ground_state": {"method": "r²SCAN", "program": "dft", "energy_above_hull_meV_per_atom": 1, "magnetic_order": "ferromagnetic", "kind_of_order_is_decided_in_this_method": false}, "notes_on_the_results": {"notes": ["Holes, whose edge lies at M: 66 mₑ in the ab plane and 2.52 along c, with a harmonic mean of 7.01. Their density-of-states mass, that of one band with both spins which would hold as many carriers as all their valleys do, is 4.22 mₑ. At the edge's own wavevector, the next band of its spin lies 1.24 eV lower. Among the states within 0.1 eV of the edge, that vertical distance falls to about 0.99 eV. The other spin's edge lies about 0.71 eV lower.", "The gap of these bands, 0.85 eV, is well under HSE06's, 2.63, but HSE06 can overstate the gaps of such compounds, so either may be the nearer.", "The remaining notes are on the crystal's structure and ground state.", "The magnetic order is undecided, since the lowest states are too close to rank with confidence.", "A distortion to a lower symmetry strains the crystal by up to 0.5% and shifts atoms by up to 0.05 Å, which is averaged out in the structure that is given.", "Without a U, the gap in r²SCAN of a compound with moments on an open d shell can be several times too narrow."], "on_the_method": {"known_error": "We have no test on magnets or on bands as narrow as its electrons' and holes', whose masses depend strongly on the functional, and whose real carriers often hop as small polarons."}}, "run_times": {"this_property": ["r²SCAN single point with band energies, 4 runs (23 atoms, 72 k-points, spin-polarised): from 2.0 min (bands at 52 k-points) to 4.5 min (bands at 320 k-points) on 16 vCPUs, summing to 14 min.", "BoltzTraP2, band interpolation and Boltzmann transport (23 atoms, 3 bands, 293 irreducible k-points): 2 s on 4 vCPUs (AMD EPYC).", "Together these used 3.7 vCPU-hours."]}}